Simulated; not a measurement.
{"series": "Thermal ALD from Co(EtCp)2 and SiCl4 and then H2", "what_changes": "the film or its face", "about": "These values are gathered from the members' own records, and the series may have further members that aren't given here. A pair of members is compared in the methods that have both. The methods disagree on it if two put it in opposite orders, each by more than any stated margin, and it's otherwise too close to tell if one is within that margin. Signs are counted likewise. A percentage is null where the mean size is within the margin. Agreement between methods doesn't show that they're right.", "quantities": [{"quantity": "the lowest temperature at which the precursor by itself goes on depositing its metal, or a carbide, nitride, oxide or phosphide of it, in K", "methods_and_checks": ["Our own mean-field simulations of thermal ALD on one face of the film, every 25 °C from 50 to 650 °C, with rate constants from plane-wave DFT: rev-vdW-DF2's structures and vibrations, and each functional's single points. Doses are 10 Pa of the precursor for 2 s and 100 Pa of each co-reactant for 10 s. optB88-vdW is close kin to rev-vdW-DF2, and RPBE has no dispersion, which can give a molecule a false barrier to landing. The model has only the film's own surface and buries free carbon only where a quantity says so, so it can miss the decomposition that ends a real window. It assumes that by-products never return, so that an uphill cycle can run, that a dose of Si or B limits itself, and that just one layer of a compound film can react in a cycle, and mixes freely. It also assumes that H and a co-reactant's own species don't crowd the precursor's, though in DFT's layers they do. Many windows rest on that, so a note gives rev-vdW-DF2's value with shared crowding where it differs. Each cycle has its own list of steps, whose choice can change a carbon-bearing precursor's growth hundreds of times, and decide whether there is any. A full layer can jam, since a step's products need their whole size in it, which can give a false lack of growth. Growth can be very sensitive to those sizes: making one residue 7% smaller cut one cycle's a hundredfold, and giving fragments that differ only in H their own sizes, in place of one, moved some onsets by over 200 K, in several functionals alike. Growth counts as the film's where it's near its composition, the precursor doesn't go on depositing with its residues, and no one foreign solid stays favoured, with over one atom a nm² of its foreign elements on the face, through all the doses (in unlimited growth, the precursor's) of the last cycle, or of most of the last ones where they swing. One usually is after some dose, so a real film may be impure. Growth doesn't count as self-limited where a longer dose of the precursor, or of a co-reactant with Al or Zn, was found to raise the deposit steeply, to several layers. All four functionals put every checked deposition from a halide, a carbonyl or RuO4 too far uphill, by about half of its enthalpy's mean size, so a lack of growth, or etching, may be false even where they agree. This model missed our pass mark against published processes (70% of each outcome right, and temperatures within 50 K, better than guessing their median and 75% in order). So did an earlier version, whose cases guided its changes. It ran at its own doses, on flat faces, and is fitted to no case, but wasn't built blind to any. Growth counted, self-limited or not, at any temperature that the paper tried, unless one foreign solid stayed favoured. The figures are rev-vdW-DF2's. Its new cases are too few for a pass. Of 6 processes that grew the metal, it grew it in 3, but all of those are just old cases with one more dose. In 6 that grew an oxide or a nitride, it grew no metal, but nothing else either. For 7 precursors, its temperatures of decomposition were a mean 219 K from the published ones (42% of the absolute temperature; +162 K with its sign), or 120 K (23%; +40 K) if their carbon can become graphite, against 85 K for guessing their median. Many of the published ones are only upper bounds, and one is disputed. On the old cases, which are no test of the changes, it grew the metal in 19 of the 24 that did (RPBE in 4, and rev-vdW-DF2 in 2 if every adsorbate crowds every other), and wrongly in 3 of the 11 that didn't. It was off by 78 K (16%; +58 K) in 18 lowest reported temperatures of growth, against 47 K for guessing, and by 267 K (50%; +255 K) in 8 of decomposition, or 126 K (24%; +37 K) with graphite, against 86 K. Temperatures outside 50 to 650 °C count as those ends, and without graphite 9 of the 15 precursors didn't decompose below 650 °C. Most of the processes that grew the metal burn the ligands of Ru, Rh or Ir, and none confirms the model's growth from a chloride, or of a silicide or an aluminide. The model also missed our pass mark on published processes for Co, Cu, Ni, Pt, W and four nitrides, with no silicide or aluminide among them. They were listed beforehand, but the model was then changed after runs on closely related cycles, and a few weren't calculated. In rev-vdW-DF2 it grew the metal in 13 of 15 that did (7 if every adsorbate crowds every other, and 4 in RPBE), though two of those were only a Cu precursor's own decomposition. The count stayed at 13 until more of nitrogen's steps were added, which made it 14, but that came after these results had been seen, so the gain is no test. It grew the metal in just 2 of 12 more that had been set aside as poorer tests. It grew a conducting nitride in 2 of 10 that did, and only from 450 °C. Of 28 that gave an oxide, another nitride or nothing, it wrongly grew the conductor in 11 (4 with that crowding), and nothing in 14. With O₂ or O₃ as the only co-reactant, all 12 processes of Co, Cu, Ni and W really gave oxides, but it gave the metal in 7. It was off by a mean 122 K (23% of the absolute temperature; +89 K with its sign) in 11 lowest reported temperatures of growth, most of all on the nitrides, against 79 K for guessing their median. In 11 temperatures of decomposition, many only bounds and none on Cu or Ni, it was off by 264 K (51%; +264 K), or 135 K (26%; +84 K) with graphite, against 66 K. Those figures count as 650 °C the 2 that didn't grow below that, and the 7 that didn't decompose (1 with graphite)."], "members": [{"member": "CoSi₂(110)", "note": "No temperature can be given in rev-vdW-DF2, r²SCAN+rVV10 and RPBE. Any metal from the precursor by itself grows at this compound face's rates, though it would soon cover the face, so such growth may be false. The precursor's carbon has no sink in the model's main runs, so any that stays shuts the face, and limits the growth by assumption. A lack of deposition by the precursor alone, or a window's upper end, is therefore no sign that it's stable. In the other limit, if its carbon can also become graphite with no barrier, which may be too easy, the precursor alone first goes on depositing at 400 °C in rev-vdW-DF2. Only bare C atoms and chains become graphite, so any other fragments can jam the face, and delay that by over 100 K.", "optB88-vdW": 798.0}, {"member": "CoSi₂(111)", "note": "No temperature can be given in RPBE. With shared crowding, 698 K. Any metal from the precursor by itself grows at this compound face's rates, though it would soon cover the face, so such growth may be false. The precursor's carbon has no sink in the model's main runs, so any that stays shuts the face, and limits the growth by assumption. A lack of deposition by the precursor alone, or a window's upper end, is therefore no sign that it's stable. In the other limit, if its carbon can also become graphite with no barrier, which may be too easy, the precursor alone first goes on depositing at 350 °C in rev-vdW-DF2. Only bare C atoms and chains become graphite, so any other fragments can jam the face, and delay that by over 100 K.", "rev-vdW-DF2": 723.0, "r²SCAN+rVV10": 873.0, "optB88-vdW": 648.0}]}, {"quantity": "the lowest temperature at which one dose of the precursor by itself leaves a C atom a nm² in broken ligands, in K", "methods_and_checks": ["Our own mean-field simulations of thermal ALD on one face of the film, every 25 °C from 50 to 650 °C, with rate constants from plane-wave DFT: rev-vdW-DF2's structures and vibrations, and each functional's single points. Doses are 10 Pa of the precursor for 2 s and 100 Pa of each co-reactant for 10 s. optB88-vdW is close kin to rev-vdW-DF2, and RPBE has no dispersion, which can give a molecule a false barrier to landing. The model has only the film's own surface and buries free carbon only where a quantity says so, so it can miss the decomposition that ends a real window. It assumes that by-products never return, so that an uphill cycle can run, that a dose of Si or B limits itself, and that just one layer of a compound film can react in a cycle, and mixes freely. It also assumes that H and a co-reactant's own species don't crowd the precursor's, though in DFT's layers they do. Many windows rest on that, so a note gives rev-vdW-DF2's value with shared crowding where it differs. Each cycle has its own list of steps, whose choice can change a carbon-bearing precursor's growth hundreds of times, and decide whether there is any. A full layer can jam, since a step's products need their whole size in it, which can give a false lack of growth. Growth can be very sensitive to those sizes: making one residue 7% smaller cut one cycle's a hundredfold, and giving fragments that differ only in H their own sizes, in place of one, moved some onsets by over 200 K, in several functionals alike. Growth counts as the film's where it's near its composition, the precursor doesn't go on depositing with its residues, and no one foreign solid stays favoured, with over one atom a nm² of its foreign elements on the face, through all the doses (in unlimited growth, the precursor's) of the last cycle, or of most of the last ones where they swing. One usually is after some dose, so a real film may be impure. Growth doesn't count as self-limited where a longer dose of the precursor, or of a co-reactant with Al or Zn, was found to raise the deposit steeply, to several layers. All four functionals put every checked deposition from a halide, a carbonyl or RuO4 too far uphill, by about half of its enthalpy's mean size, so a lack of growth, or etching, may be false even where they agree. This model missed our pass mark against published processes (70% of each outcome right, and temperatures within 50 K, better than guessing their median and 75% in order). So did an earlier version, whose cases guided its changes. It ran at its own doses, on flat faces, and is fitted to no case, but wasn't built blind to any. Growth counted, self-limited or not, at any temperature that the paper tried, unless one foreign solid stayed favoured. The figures are rev-vdW-DF2's. Its new cases are too few for a pass. Of 6 processes that grew the metal, it grew it in 3, but all of those are just old cases with one more dose. In 6 that grew an oxide or a nitride, it grew no metal, but nothing else either. For 7 precursors, its temperatures of decomposition were a mean 219 K from the published ones (42% of the absolute temperature; +162 K with its sign), or 120 K (23%; +40 K) if their carbon can become graphite, against 85 K for guessing their median. Many of the published ones are only upper bounds, and one is disputed. On the old cases, which are no test of the changes, it grew the metal in 19 of the 24 that did (RPBE in 4, and rev-vdW-DF2 in 2 if every adsorbate crowds every other), and wrongly in 3 of the 11 that didn't. It was off by 78 K (16%; +58 K) in 18 lowest reported temperatures of growth, against 47 K for guessing, and by 267 K (50%; +255 K) in 8 of decomposition, or 126 K (24%; +37 K) with graphite, against 86 K. Temperatures outside 50 to 650 °C count as those ends, and without graphite 9 of the 15 precursors didn't decompose below 650 °C. Most of the processes that grew the metal burn the ligands of Ru, Rh or Ir, and none confirms the model's growth from a chloride, or of a silicide or an aluminide. The model also missed our pass mark on published processes for Co, Cu, Ni, Pt, W and four nitrides, with no silicide or aluminide among them. They were listed beforehand, but the model was then changed after runs on closely related cycles, and a few weren't calculated. In rev-vdW-DF2 it grew the metal in 13 of 15 that did (7 if every adsorbate crowds every other, and 4 in RPBE), though two of those were only a Cu precursor's own decomposition. The count stayed at 13 until more of nitrogen's steps were added, which made it 14, but that came after these results had been seen, so the gain is no test. It grew the metal in just 2 of 12 more that had been set aside as poorer tests. It grew a conducting nitride in 2 of 10 that did, and only from 450 °C. Of 28 that gave an oxide, another nitride or nothing, it wrongly grew the conductor in 11 (4 with that crowding), and nothing in 14. With O₂ or O₃ as the only co-reactant, all 12 processes of Co, Cu, Ni and W really gave oxides, but it gave the metal in 7. It was off by a mean 122 K (23% of the absolute temperature; +89 K with its sign) in 11 lowest reported temperatures of growth, most of all on the nitrides, against 79 K for guessing their median. In 11 temperatures of decomposition, many only bounds and none on Cu or Ni, it was off by 264 K (51%; +264 K), or 135 K (26%; +84 K) with graphite, against 66 K. Those figures count as 650 °C the 2 that didn't grow below that, and the 7 that didn't decompose (1 with graphite)."], "members": [{"member": "CoSi₂(110)", "note": "None up to 923 K in RPBE. Perhaps lower in rev-vdW-DF2, r²SCAN+rVV10 and optB88-vdW. Any metal from the precursor by itself grows at this compound face's rates, though it would soon cover the face, so such growth may be false. The precursor's carbon has no sink in the model's main runs, so any that stays shuts the face, and limits the growth by assumption. A lack of deposition by the precursor alone, or a window's upper end, is therefore no sign that it's stable. In the other limit, if its carbon can also become graphite with no barrier, which may be too easy, the precursor alone first goes on depositing at 400 °C in rev-vdW-DF2. Only bare C atoms and chains become graphite, so any other fragments can jam the face, and delay that by over 100 K.", "rev-vdW-DF2": 323.0, "r²SCAN+rVV10": 323.0, "optB88-vdW": 323.0}, {"member": "CoSi₂(111)", "note": "None up to 923 K in RPBE. Any metal from the precursor by itself grows at this compound face's rates, though it would soon cover the face, so such growth may be false. The precursor's carbon has no sink in the model's main runs, so any that stays shuts the face, and limits the growth by assumption. A lack of deposition by the precursor alone, or a window's upper end, is therefore no sign that it's stable. In the other limit, if its carbon can also become graphite with no barrier, which may be too easy, the precursor alone first goes on depositing at 350 °C in rev-vdW-DF2. Only bare C atoms and chains become graphite, so any other fragments can jam the face, and delay that by over 100 K.", "rev-vdW-DF2": 398.0, "r²SCAN+rVV10": 423.0, "optB88-vdW": 423.0}], "agreement": {"margin": 25.0, "all methods": {"on_each_member's_sign": {"agree": 2, "disagree": 0}, "on_each_pair's_order": {"agree": 1, "disagree": 0}}, "r²SCAN+rVV10 against rev-vdW-DF2": {"on_each_member's_sign": {"agree": 2, "disagree": 0}, "on_each_pair's_order": {"agree": 1, "disagree": 0}, "mean_difference": 12.5, "mean_absolute_difference_as_percent_of_the_mean_size": 3.5, "mean_absolute_difference_in_changes_between_members_as_percent_of_their_mean_size": 33.3}, "optB88-vdW against rev-vdW-DF2": {"on_each_member's_sign": {"agree": 2, "disagree": 0}, "on_each_pair's_order": {"agree": 1, "disagree": 0}, "mean_difference": 12.5, "mean_absolute_difference_as_percent_of_the_mean_size": 3.5, "mean_absolute_difference_in_changes_between_members_as_percent_of_their_mean_size": 33.3}}}, {"quantity": "the lowest temperature at which the precursor by itself goes on depositing if its carbon can also become graphite with no barrier, in K", "methods_and_checks": ["Our own mean-field simulations of thermal ALD on one face of the film, every 25 °C from 50 to 650 °C, with rate constants from plane-wave DFT: rev-vdW-DF2's structures and vibrations, and each functional's single points. Doses are 10 Pa of the precursor for 2 s and 100 Pa of each co-reactant for 10 s. optB88-vdW is close kin to rev-vdW-DF2, and RPBE has no dispersion, which can give a molecule a false barrier to landing. The model has only the film's own surface and buries free carbon only where a quantity says so, so it can miss the decomposition that ends a real window. It assumes that by-products never return, so that an uphill cycle can run, that a dose of Si or B limits itself, and that just one layer of a compound film can react in a cycle, and mixes freely. It also assumes that H and a co-reactant's own species don't crowd the precursor's, though in DFT's layers they do. Many windows rest on that, so a note gives rev-vdW-DF2's value with shared crowding where it differs. Each cycle has its own list of steps, whose choice can change a carbon-bearing precursor's growth hundreds of times, and decide whether there is any. A full layer can jam, since a step's products need their whole size in it, which can give a false lack of growth. Growth can be very sensitive to those sizes: making one residue 7% smaller cut one cycle's a hundredfold, and giving fragments that differ only in H their own sizes, in place of one, moved some onsets by over 200 K, in several functionals alike. Growth counts as the film's where it's near its composition, the precursor doesn't go on depositing with its residues, and no one foreign solid stays favoured, with over one atom a nm² of its foreign elements on the face, through all the doses (in unlimited growth, the precursor's) of the last cycle, or of most of the last ones where they swing. One usually is after some dose, so a real film may be impure. Growth doesn't count as self-limited where a longer dose of the precursor, or of a co-reactant with Al or Zn, was found to raise the deposit steeply, to several layers. All four functionals put every checked deposition from a halide, a carbonyl or RuO4 too far uphill, by about half of its enthalpy's mean size, so a lack of growth, or etching, may be false even where they agree. This model missed our pass mark against published processes (70% of each outcome right, and temperatures within 50 K, better than guessing their median and 75% in order). So did an earlier version, whose cases guided its changes. It ran at its own doses, on flat faces, and is fitted to no case, but wasn't built blind to any. Growth counted, self-limited or not, at any temperature that the paper tried, unless one foreign solid stayed favoured. The figures are rev-vdW-DF2's. Its new cases are too few for a pass. Of 6 processes that grew the metal, it grew it in 3, but all of those are just old cases with one more dose. In 6 that grew an oxide or a nitride, it grew no metal, but nothing else either. For 7 precursors, its temperatures of decomposition were a mean 219 K from the published ones (42% of the absolute temperature; +162 K with its sign), or 120 K (23%; +40 K) if their carbon can become graphite, against 85 K for guessing their median. Many of the published ones are only upper bounds, and one is disputed. On the old cases, which are no test of the changes, it grew the metal in 19 of the 24 that did (RPBE in 4, and rev-vdW-DF2 in 2 if every adsorbate crowds every other), and wrongly in 3 of the 11 that didn't. It was off by 78 K (16%; +58 K) in 18 lowest reported temperatures of growth, against 47 K for guessing, and by 267 K (50%; +255 K) in 8 of decomposition, or 126 K (24%; +37 K) with graphite, against 86 K. Temperatures outside 50 to 650 °C count as those ends, and without graphite 9 of the 15 precursors didn't decompose below 650 °C. Most of the processes that grew the metal burn the ligands of Ru, Rh or Ir, and none confirms the model's growth from a chloride, or of a silicide or an aluminide. The model also missed our pass mark on published processes for Co, Cu, Ni, Pt, W and four nitrides, with no silicide or aluminide among them. They were listed beforehand, but the model was then changed after runs on closely related cycles, and a few weren't calculated. In rev-vdW-DF2 it grew the metal in 13 of 15 that did (7 if every adsorbate crowds every other, and 4 in RPBE), though two of those were only a Cu precursor's own decomposition. The count stayed at 13 until more of nitrogen's steps were added, which made it 14, but that came after these results had been seen, so the gain is no test. It grew the metal in just 2 of 12 more that had been set aside as poorer tests. It grew a conducting nitride in 2 of 10 that did, and only from 450 °C. Of 28 that gave an oxide, another nitride or nothing, it wrongly grew the conductor in 11 (4 with that crowding), and nothing in 14. With O₂ or O₃ as the only co-reactant, all 12 processes of Co, Cu, Ni and W really gave oxides, but it gave the metal in 7. It was off by a mean 122 K (23% of the absolute temperature; +89 K with its sign) in 11 lowest reported temperatures of growth, most of all on the nitrides, against 79 K for guessing their median. In 11 temperatures of decomposition, many only bounds and none on Cu or Ni, it was off by 264 K (51%; +264 K), or 135 K (26%; +84 K) with graphite, against 66 K. Those figures count as 650 °C the 2 that didn't grow below that, and the 7 that didn't decompose (1 with graphite)."], "members": [{"member": "CoSi₂(110)", "note": "No temperature can be given in RPBE. With shared crowding, none. Any metal from the precursor by itself grows at this compound face's rates, though it would soon cover the face, so such growth may be false. The precursor's carbon has no sink in the model's main runs, so any that stays shuts the face, and limits the growth by assumption. A lack of deposition by the precursor alone, or a window's upper end, is therefore no sign that it's stable. In the other limit, if its carbon can also become graphite with no barrier, which may be too easy, the precursor alone first goes on depositing at 400 °C in rev-vdW-DF2. Only bare C atoms and chains become graphite, so any other fragments can jam the face, and delay that by over 100 K.", "rev-vdW-DF2": 673.0, "r²SCAN+rVV10": 648.0, "optB88-vdW": 698.0}, {"member": "CoSi₂(111)", "note": "No temperature can be given in RPBE. With shared crowding, none. Any metal from the precursor by itself grows at this compound face's rates, though it would soon cover the face, so such growth may be false. The precursor's carbon has no sink in the model's main runs, so any that stays shuts the face, and limits the growth by assumption. A lack of deposition by the precursor alone, or a window's upper end, is therefore no sign that it's stable. In the other limit, if its carbon can also become graphite with no barrier, which may be too easy, the precursor alone first goes on depositing at 350 °C in rev-vdW-DF2. Only bare C atoms and chains become graphite, so any other fragments can jam the face, and delay that by over 100 K.", "rev-vdW-DF2": 623.0, "r²SCAN+rVV10": 623.0, "optB88-vdW": 573.0}], "agreement": {"margin": 25.0, "all methods": {"on_each_member's_sign": {"agree": 2, "disagree": 0}, "on_each_pair's_order": {"agree": 0, "disagree": 0, "too_close_to_tell": 1}}, "r²SCAN+rVV10 against rev-vdW-DF2": {"on_each_member's_sign": {"agree": 2, "disagree": 0}, "on_each_pair's_order": {"agree": 0, "disagree": 0, "too_close_to_tell": 1}, "mean_difference": -12.5, "mean_absolute_difference_as_percent_of_the_mean_size": 1.9, "mean_absolute_difference_in_changes_between_members_as_percent_of_their_mean_size": 50.0}, "optB88-vdW against rev-vdW-DF2": {"on_each_member's_sign": {"agree": 2, "disagree": 0}, "on_each_pair's_order": {"agree": 1, "disagree": 0}, "mean_difference": -12.5, "mean_absolute_difference_as_percent_of_the_mean_size": 5.8, "mean_absolute_difference_in_changes_between_members_as_percent_of_their_mean_size": 150.0}}}, {"quantity": "the width of the film's window of self-limited growth up to 400 °C, in K (25 for each temperature in it)", "methods_and_checks": ["Our own mean-field simulations of thermal ALD on one face of the film, every 25 °C from 50 to 650 °C, with rate constants from plane-wave DFT: rev-vdW-DF2's structures and vibrations, and each functional's single points. Doses are 10 Pa of the precursor for 2 s and 100 Pa of each co-reactant for 10 s. optB88-vdW is close kin to rev-vdW-DF2, and RPBE has no dispersion, which can give a molecule a false barrier to landing. The model has only the film's own surface and buries free carbon only where a quantity says so, so it can miss the decomposition that ends a real window. It assumes that by-products never return, so that an uphill cycle can run, that a dose of Si or B limits itself, and that just one layer of a compound film can react in a cycle, and mixes freely. It also assumes that H and a co-reactant's own species don't crowd the precursor's, though in DFT's layers they do. Many windows rest on that, so a note gives rev-vdW-DF2's value with shared crowding where it differs. Each cycle has its own list of steps, whose choice can change a carbon-bearing precursor's growth hundreds of times, and decide whether there is any. A full layer can jam, since a step's products need their whole size in it, which can give a false lack of growth. Growth can be very sensitive to those sizes: making one residue 7% smaller cut one cycle's a hundredfold, and giving fragments that differ only in H their own sizes, in place of one, moved some onsets by over 200 K, in several functionals alike. Growth counts as the film's where it's near its composition, the precursor doesn't go on depositing with its residues, and no one foreign solid stays favoured, with over one atom a nm² of its foreign elements on the face, through all the doses (in unlimited growth, the precursor's) of the last cycle, or of most of the last ones where they swing. One usually is after some dose, so a real film may be impure. Growth doesn't count as self-limited where a longer dose of the precursor, or of a co-reactant with Al or Zn, was found to raise the deposit steeply, to several layers. All four functionals put every checked deposition from a halide, a carbonyl or RuO4 too far uphill, by about half of its enthalpy's mean size, so a lack of growth, or etching, may be false even where they agree. This model missed our pass mark against published processes (70% of each outcome right, and temperatures within 50 K, better than guessing their median and 75% in order). So did an earlier version, whose cases guided its changes. It ran at its own doses, on flat faces, and is fitted to no case, but wasn't built blind to any. Growth counted, self-limited or not, at any temperature that the paper tried, unless one foreign solid stayed favoured. The figures are rev-vdW-DF2's. Its new cases are too few for a pass. Of 6 processes that grew the metal, it grew it in 3, but all of those are just old cases with one more dose. In 6 that grew an oxide or a nitride, it grew no metal, but nothing else either. For 7 precursors, its temperatures of decomposition were a mean 219 K from the published ones (42% of the absolute temperature; +162 K with its sign), or 120 K (23%; +40 K) if their carbon can become graphite, against 85 K for guessing their median. Many of the published ones are only upper bounds, and one is disputed. On the old cases, which are no test of the changes, it grew the metal in 19 of the 24 that did (RPBE in 4, and rev-vdW-DF2 in 2 if every adsorbate crowds every other), and wrongly in 3 of the 11 that didn't. It was off by 78 K (16%; +58 K) in 18 lowest reported temperatures of growth, against 47 K for guessing, and by 267 K (50%; +255 K) in 8 of decomposition, or 126 K (24%; +37 K) with graphite, against 86 K. Temperatures outside 50 to 650 °C count as those ends, and without graphite 9 of the 15 precursors didn't decompose below 650 °C. Most of the processes that grew the metal burn the ligands of Ru, Rh or Ir, and none confirms the model's growth from a chloride, or of a silicide or an aluminide. The model also missed our pass mark on published processes for Co, Cu, Ni, Pt, W and four nitrides, with no silicide or aluminide among them. They were listed beforehand, but the model was then changed after runs on closely related cycles, and a few weren't calculated. In rev-vdW-DF2 it grew the metal in 13 of 15 that did (7 if every adsorbate crowds every other, and 4 in RPBE), though two of those were only a Cu precursor's own decomposition. The count stayed at 13 until more of nitrogen's steps were added, which made it 14, but that came after these results had been seen, so the gain is no test. It grew the metal in just 2 of 12 more that had been set aside as poorer tests. It grew a conducting nitride in 2 of 10 that did, and only from 450 °C. Of 28 that gave an oxide, another nitride or nothing, it wrongly grew the conductor in 11 (4 with that crowding), and nothing in 14. With O₂ or O₃ as the only co-reactant, all 12 processes of Co, Cu, Ni and W really gave oxides, but it gave the metal in 7. It was off by a mean 122 K (23% of the absolute temperature; +89 K with its sign) in 11 lowest reported temperatures of growth, most of all on the nitrides, against 79 K for guessing their median. In 11 temperatures of decomposition, many only bounds and none on Cu or Ni, it was off by 264 K (51%; +264 K), or 135 K (26%; +84 K) with graphite, against 66 K. Those figures count as 650 °C the 2 that didn't grow below that, and the 7 that didn't decompose (1 with graphite)."], "members": [{"member": "CoSi₂(110)", "note": "Any metal from the precursor by itself grows at this compound face's rates, though it would soon cover the face, so such growth may be false. The precursor's carbon has no sink in the model's main runs, so any that stays shuts the face, and limits the growth by assumption. A lack of deposition by the precursor alone, or a window's upper end, is therefore no sign that it's stable. In the other limit, if its carbon can also become graphite with no barrier, which may be too easy, the precursor alone first goes on depositing at 400 °C in rev-vdW-DF2. Only bare C atoms and chains become graphite, so any other fragments can jam the face, and delay that by over 100 K. ", "rev-vdW-DF2": 0.0, "r²SCAN+rVV10": 0.0, "optB88-vdW": 0.0, "RPBE": 0.0}, {"member": "CoSi₂(111)", "note": "Any metal from the precursor by itself grows at this compound face's rates, though it would soon cover the face, so such growth may be false. The precursor's carbon has no sink in the model's main runs, so any that stays shuts the face, and limits the growth by assumption. A lack of deposition by the precursor alone, or a window's upper end, is therefore no sign that it's stable. In the other limit, if its carbon can also become graphite with no barrier, which may be too easy, the precursor alone first goes on depositing at 350 °C in rev-vdW-DF2. Only bare C atoms and chains become graphite, so any other fragments can jam the face, and delay that by over 100 K. Growth counts as self-limited at 325 to 450 °C in optB88-vdW, though it's unlimited at a lower temperature. Only thresholds tell the two apart, so it may still rise in step with the dose.", "rev-vdW-DF2": 0.0, "r²SCAN+rVV10": 0.0, "optB88-vdW": 0.0, "RPBE": 0.0}], "agreement": {"margin": 25.0, "all methods but RPBE": {"on_each_member's_sign": {"agree": 0, "disagree": 0, "too_close_to_tell": 2}, "on_each_pair's_order": {"agree": 0, "disagree": 0, "too_close_to_tell": 1}}, "all methods": {"on_each_member's_sign": {"agree": 0, "disagree": 0, "too_close_to_tell": 2}, "on_each_pair's_order": {"agree": 0, "disagree": 0, "too_close_to_tell": 1}}, "r²SCAN+rVV10 against rev-vdW-DF2": {"on_each_member's_sign": {"agree": 0, "disagree": 0, "too_close_to_tell": 2}, "on_each_pair's_order": {"agree": 0, "disagree": 0, "too_close_to_tell": 1}, "mean_difference": 0.0, "mean_absolute_difference_as_percent_of_the_mean_size": null, "mean_absolute_difference_in_changes_between_members_as_percent_of_their_mean_size": null}, "optB88-vdW against rev-vdW-DF2": {"on_each_member's_sign": {"agree": 0, "disagree": 0, "too_close_to_tell": 2}, "on_each_pair's_order": {"agree": 0, "disagree": 0, "too_close_to_tell": 1}, "mean_difference": 0.0, "mean_absolute_difference_as_percent_of_the_mean_size": null, "mean_absolute_difference_in_changes_between_members_as_percent_of_their_mean_size": null}, "RPBE against rev-vdW-DF2": {"on_each_member's_sign": {"agree": 0, "disagree": 0, "too_close_to_tell": 2}, "on_each_pair's_order": {"agree": 0, "disagree": 0, "too_close_to_tell": 1}, "mean_difference": 0.0, "mean_absolute_difference_as_percent_of_the_mean_size": null, "mean_absolute_difference_in_changes_between_members_as_percent_of_their_mean_size": null}}}]}